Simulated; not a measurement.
{"material": "Cmce KO(111) on Cmc2₁ Si₂N₂O(110)", "family": "junctions of semiconductors and insulators", "design": {"substrate": "Si2N2O", "film": "KO", "fit": 1}, "method": "One abrupt interface between two stoichiometric slabs in vacuum, at 0 K, with the film strained to the substrate. Indices are on the axes of each space group's standard setting. Each crystal was relaxed beforehand in r²SCAN+rVV10 in VASP. The learned potential PET-MAD ranked its faces and endings, and with D3 chose the arrangement, and but for magnetic metals and some other magnets set the film's thinning and inner displacements and each slab's far face, which DFT holds as they are. r²SCAN+rVV10 in our DFT code (PAW, 480 eV, dipole correction) relaxed up to 6 Å on each side of the interface, and the same atoms of each slab alone, for up to three pairs of endings. The values are those of the pair with the highest work of separation less the cost of its two cuts, which is the potential's less what the bare slabs gain in DFT. Band edges are those of the unstrained bulk crystals in HSE06, plus any spin–orbit shift from r²SCAN in VASP, lined up by the atoms' potentials in each slab's middle, and followed to the interface along any field there.", "check_against_measurements": {"summary": "The valence offsets were compared with published measurements on 103 pairs, whatever face was measured, and the conduction offsets on 40, many of them derived from measured gaps. They were 0.91 and 0.93 eV off (root mean square). Half of the valence offsets were within 0.38 eV, but 19 missed by over 1 eV, and the worst by 3.9 eV. Sorted afterwards, those with a face that is said to be made neutral by a partly filled plane, or with a warning of a field, did no better than predicting no change, and those with a gap of over 6 eV were about 1.2 eV off. The work and the dipole are unchecked. About a fifth of the library was added after this comparison: most of its magnets, ordered alloys and semimetals, every crystal of over 24 atoms, and those with Pr, Nd or a noble gas.", "properties": {"valence offset": {"bar": "missed, with a mean error in a change of 0.92 eV, against a bar of 0.35 and 1.76 for predicting no change", "least_change_taken_as_resolved": "0.95 eV"}, "conduction offset": {"bar": "missed, with a mean error in a change of 0.70 eV, against a bar of 0.35 and 1.42 for predicting no change", "least_change_taken_as_resolved": "0.95 eV"}}}, "warnings": ["Nothing tests how far the two crystals would react in time, or whether this interface could be grown. Other faces, endings or oxygen contents can give very different values."], "caution": "Some of these results are doubtful; see the notes after them.", "substrate": {"formula": "Si2N2O", "space_group": "Cmc2_1", "lattice_lengths_A": [8.874, 5.489, 4.849], "face": "(110)", "cells_in_the_ending": 1, "outer_planes_before_relaxing": "SiN, O at 0.6 Å, N at 1.2 Å, Si₂ at 1.6 Å", "on_the_relaxed_bare_face": "each element's outermost atom lies at a depth of 0.0 Å for N, 0.4 Å for Si and 0.5 Å for O", "hse06_gap_eV": 6.65, "r2scan_rvv10_gap_without_spin_orbit_coupling_eV": 5.54, "spin_orbit_coupling_included": false, "bare_ionisation_energy_eV": 7.83, "bare_electron_affinity_eV": 1.18}, "film": {"formula": "KO", "space_group": "Cmce", "lattice_lengths_A": [6.664, 6.911, 6.423], "face": "(111)", "cells_in_the_ending": 1, "outer_planes_before_relaxing": "K, KO at 0.7 Å, O₂ at 1.3 Å, KO at 1.9 Å", "on_the_relaxed_bare_face": "each element's outermost atom lies at a depth of 0.0 Å for K and 0.6 Å for O", "note": "The lattice lengths are the unstrained crystal's, and the bare levels the strained film's.", "hse06_gap_eV": 4.24, "r2scan_rvv10_gap_without_spin_orbit_coupling_eV": 2.93, "spin_orbit_coupling_included": false, "bare_ionisation_energy_eV": 3.0, "bare_electron_affinity_eV": -1.24}, "fit": "2 cells of KO(111) on 3 of Si₂N₂O(110), with [1-10] along [001], in 75.9 Å² and 200 atoms; the film is strained by +1.4% and −2.7% in the plane and +0.5% along its normal", "values": {"valence_offset_eV": 1.18, "conduction_offset_eV": -1.24, "work_of_separation_J_per_m2": 1.56, "shortest_distance_across_A": 1.68, "interface_dipole_eV": -3.65, "alignment": "straddling (type I), with the lower conduction edge in KO and the higher valence edge in KO"}, "standard_errors": {}, "definitions": {"valence_offset_eV": "The film's valence edge less the substrate's.", "conduction_offset_eV": "The film's conduction edge less the substrate's.", "work_of_separation_J_per_m2": "The energy to part the interface into two relaxed slabs, with the film still strained.", "shortest_distance_across_A": "The shortest distance between an atom of the substrate and one of the film.", "interface_dipole_eV": "How far joining raises the film's levels against the substrate's, from where a common vacuum level puts them."}, "search": ["the learned potential PET-MAD, with D3's dispersion, relaxed 32 placings, and has a work of separation of 1.14 J/m² for this one", "Si₂N₂O ends, before relaxing and in one cell of its face, in SiN, O at 0.6 Å, N at 1.2 Å, Si₂ at 1.6 Å", "KO ends, before relaxing and in one cell of its face, in K, KO at 0.7 Å, O₂ at 1.3 Å, KO at 1.9 Å"], "other_endings": [], "bonding": "shortest distance across 1.68 Å (O–Si, the film's atom first); contacts within 1.17 times their covalent radii and 0.7 Å of both atoms' shortest: O–Si 2.6 per nm² at 1.68–1.71 Å, K–O 4.0 per nm² at 2.66–2.68 Å, K–N 10.5 per nm² at 2.72–3.07 Å, K–Si 2.6 per nm² at 3.14–3.39 Å", "structure": {"cell_A": [[4.849, 0.0, 0.0], [0.0, 15.652, 0.0], [0.0, 0.0, 50.4]], "symbols": "N Si O N Si Si N O Si N N Si O N Si Si N O Si N N Si O N Si Si N O Si N N Si O N Si Si N O Si N N Si O N Si Si N O Si N N Si O N Si Si N O Si N N Si O N Si Si N O Si N N Si O N Si Si N O Si N N Si O N Si Si N O Si N N Si O N Si Si N O Si N N Si O N Si Si N O Si N N Si O N Si Si N O Si N K K O O O O K K K K O O O O K K K K O O O O K K K K O O O O K K K K O O O O K K K K O O O O K K K K O O O O K K K K O O O O K K K K O O O O K K K K O O O O K K", "substrate_atoms": 120, "positions_from_the_learned_potential_A": [[0.73, 2.26, 6.72], [2.23, 2.62, 7.14], [2.81, 4.1, 7.25], [3.18, 1.46, 7.88], [0.03, 1.68, 8.12], [2.43, 5.22, 8.4], [0.75, 0.19, 8.69], [0.22, 2.77, 9.35], [4.85, 4.31, 9.8], [3.17, 4.71, 9.86], [0.75, 4.51, 11.34], [2.42, 4.88, 11.41], [2.68, 1.17, 11.94], [3.17, 3.77, 12.5], [4.85, 4.01, 12.81], [2.42, 2.33, 13.05], [0.75, 2.56, 13.37], [0.25, 5.16, 13.93], [4.85, 1.45, 14.46], [3.17, 1.84, 14.53], [0.75, 1.61, 16.0], [2.42, 1.99, 16.07], [2.68, 3.5, 16.61], [3.17, 0.89, 17.17], [4.85, 1.12, 17.48], [2.42, 4.66, 17.72], [0.75, 4.89, 18.04], [0.25, 2.27, 18.6], [4.84, 3.79, 19.12], [3.17, 4.15, 19.19], [0.74, 3.98, 20.67], [2.41, 4.39, 20.71], [2.65, 0.67, 21.21], [3.16, 3.3, 21.87], [4.84, 3.55, 22.15], [2.45, 1.81, 22.39], [0.77, 2.05, 22.67], [0.31, 4.6, 23.34], [4.67, 0.87, 23.34], [3.17, 1.24, 23.8], [0.73, 7.48, 6.72], [2.23, 7.84, 7.14], [2.81, 9.32, 7.25], [3.18, 6.68, 7.88], [0.03, 6.9, 8.12], [2.43, 10.44, 8.4], [0.75, 5.41, 8.69], [0.22, 7.99, 9.35], [4.85, 9.53, 9.8], [3.17, 9.93, 9.86], [0.75, 9.72, 11.34], [2.42, 10.1, 11.41], [2.68, 6.39, 11.94], [3.17, 8.99, 12.5], [4.85, 9.22, 12.81], [2.42, 7.55, 13.05], [0.75, 7.78, 13.37], [0.25, 10.38, 13.93], [4.85, 6.67, 14.46], [3.17, 7.06, 14.53], [0.75, 6.82, 16.0], [2.42, 7.21, 16.07], [2.68, 8.72, 16.61], [3.17, 6.1, 17.17], [4.85, 6.34, 17.48], [2.42, 9.88, 17.72], [0.75, 10.11, 18.04], [0.25, 7.49, 18.6], [4.85, 9.0, 19.12], [3.18, 9.37, 19.19], [0.75, 9.16, 20.67], [2.43, 9.54, 20.72], [2.64, 5.92, 21.16], [3.17, 8.49, 21.87], [0.02, 8.58, 22.12], [2.46, 6.95, 22.43], [0.77, 7.2, 22.73], [0.4, 9.76, 23.3], [4.77, 6.15, 23.84], [3.16, 6.47, 23.83], [0.73, 12.69, 6.72], [2.23, 13.06, 7.14], [2.81, 14.54, 7.25], [3.18, 11.9, 7.88], [0.03, 12.12, 8.12], [2.43, 0.01, 8.4], [0.75, 10.62, 8.69], [0.22, 13.2, 9.35], [4.85, 14.75, 9.8], [3.17, 15.14, 9.86], [0.75, 14.94, 11.34], [2.42, 15.31, 11.41], [2.68, 11.61, 11.94], [3.17, 14.21, 12.5], [4.85, 14.44, 12.81], [2.42, 12.76, 13.05], [0.75, 12.99, 13.37], [0.25, 15.59, 13.93], [4.85, 11.89, 14.46], [3.17, 12.28, 14.53], [0.75, 12.04, 16.0], [2.42, 12.43, 16.07], [2.68, 13.94, 16.61], [3.17, 11.32, 17.17], [4.85, 11.55, 17.48], [2.42, 15.09, 17.72], [0.75, 15.32, 18.04], [0.25, 12.71, 18.6], [4.84, 14.22, 19.11], [3.17, 14.59, 19.2], [0.74, 14.39, 20.67], [2.42, 14.79, 20.72], [2.61, 11.12, 21.14], [3.16, 13.7, 21.87], [4.84, 13.89, 22.13], [2.44, 12.18, 22.36], [0.75, 12.45, 22.7], [0.38, 15.02, 23.29], [4.65, 11.23, 23.34], [3.14, 11.56, 23.76], [0.54, 3.4, 43.68], [3.82, 15.63, 43.15], [2.99, 2.53, 43.1], [0.51, 5.71, 42.5], [1.36, 6.94, 42.37], [3.85, 2.32, 41.88], [2.93, 4.86, 41.83], [1.47, 1.43, 41.14], [0.59, 6.23, 39.92], [3.94, 2.85, 39.23], [3.05, 5.35, 39.21], [0.6, 0.76, 38.68], [1.53, 1.93, 38.54], [3.93, 5.17, 38.01], [3.05, 15.49, 37.99], [1.54, 4.28, 37.29], [0.7, 1.21, 36.07], [4.04, 5.65, 35.37], [3.16, 0.32, 35.36], [0.71, 3.56, 34.82], [1.64, 4.73, 34.68], [4.04, 0.14, 34.14], [3.16, 2.64, 34.12], [1.65, 7.08, 33.42], [0.82, 4.02, 32.21], [4.15, 0.63, 31.51], [3.27, 3.12, 31.49], [0.82, 6.36, 30.96], [1.71, 15.39, 30.87], [4.16, 2.98, 30.3], [3.22, 5.44, 30.31], [1.78, 2.01, 29.66], [0.97, 7.04, 27.89], [4.44, 3.4, 27.68], [4.64, 5.41, 26.23], [1.07, 1.43, 27.18], [2.01, 2.6, 27.24], [0.61, 6.3, 25.35], [3.4, 0.54, 26.46], [2.28, 4.16, 25.12], [0.54, 11.23, 43.68], [3.82, 7.81, 43.15], [2.99, 10.36, 43.1], [0.51, 13.54, 42.5], [1.36, 14.76, 42.37], [3.85, 10.14, 41.88], [2.93, 12.68, 41.83], [1.47, 9.25, 41.14], [0.59, 14.05, 39.92], [3.94, 10.67, 39.23], [3.05, 13.17, 39.21], [0.6, 8.59, 38.68], [1.53, 9.76, 38.54], [3.93, 12.99, 38.01], [3.05, 7.66, 37.99], [1.54, 12.11, 37.29], [0.7, 9.04, 36.07], [4.04, 13.48, 35.37], [3.16, 8.15, 35.36], [0.71, 11.39, 34.82], [1.64, 12.56, 34.68], [4.04, 7.97, 34.14], [3.16, 10.47, 34.12], [1.65, 14.91, 33.42], [0.82, 11.84, 32.21], [4.15, 8.45, 31.51], [3.27, 10.95, 31.49], [0.82, 14.19, 30.96], [1.71, 7.56, 30.73], [4.15, 10.77, 30.29], [3.26, 13.28, 30.26], [1.73, 10.02, 29.5], [0.89, 14.72, 28.38], [4.05, 11.29, 27.5], [3.33, 13.88, 27.73], [0.94, 9.37, 27.14], [1.57, 10.67, 26.85], [4.21, 13.72, 26.53], [2.39, 8.92, 25.1], [1.81, 13.07, 25.7]], "relaxed_positions_A": [[0.73, 2.26, 6.72], [2.23, 2.62, 7.14], [2.81, 4.1, 7.25], [3.18, 1.46, 7.88], [0.03, 1.68, 8.12], [2.43, 5.22, 8.4], [0.75, 0.19, 8.69], [0.22, 2.77, 9.35], [4.85, 4.31, 9.8], [3.17, 4.71, 9.86], [0.75, 4.51, 11.34], [2.42, 4.88, 11.41], [2.68, 1.17, 11.94], [3.17, 3.77, 12.5], [4.85, 4.01, 12.81], [2.42, 2.33, 13.05], [0.75, 2.56, 13.37], [0.25, 5.16, 13.93], [4.85, 1.45, 14.46], [3.17, 1.84, 14.53], [0.75, 1.61, 16.0], [2.42, 1.99, 16.07], [2.68, 3.5, 16.61], [3.17, 0.89, 17.17], [4.85, 1.12, 17.48], [2.42, 4.66, 17.72], [0.75, 4.89, 18.04], [0.25, 2.27, 18.6], [4.84, 3.78, 19.12], [3.16, 4.14, 19.19], [0.72, 3.97, 20.67], [2.4, 4.38, 20.71], [2.63, 0.65, 21.22], [3.14, 3.3, 21.87], [4.82, 3.55, 22.15], [2.43, 1.79, 22.38], [0.74, 2.06, 22.67], [0.3, 4.62, 23.33], [4.65, 0.88, 23.35], [3.14, 1.24, 23.81], [0.73, 7.48, 6.72], [2.23, 7.84, 7.14], [2.81, 9.32, 7.25], [3.18, 6.68, 7.88], [0.03, 6.9, 8.12], [2.43, 10.44, 8.4], [0.75, 5.41, 8.69], [0.22, 7.99, 9.35], [4.85, 9.53, 9.8], [3.17, 9.93, 9.86], [0.75, 9.72, 11.34], [2.42, 10.1, 11.41], [2.68, 6.39, 11.94], [3.17, 8.99, 12.5], [4.85, 9.22, 12.81], [2.42, 7.55, 13.05], [0.75, 7.78, 13.37], [0.25, 10.38, 13.93], [4.85, 6.67, 14.46], [3.17, 7.06, 14.53], [0.75, 6.82, 16.0], [2.42, 7.21, 16.07], [2.68, 8.72, 16.61], [3.17, 6.1, 17.17], [4.85, 6.34, 17.48], [2.42, 9.88, 17.72], [0.75, 10.11, 18.04], [0.25, 7.49, 18.6], [4.84, 9.0, 19.13], [3.17, 9.39, 19.19], [0.75, 9.18, 20.66], [2.42, 9.58, 20.73], [2.63, 5.92, 21.11], [3.16, 8.5, 21.85], [0.01, 8.66, 22.11], [2.45, 6.97, 22.36], [0.76, 7.23, 22.66], [0.35, 9.77, 23.28], [4.76, 6.2, 23.76], [3.15, 6.48, 23.77], [0.73, 12.69, 6.72], [2.23, 13.06, 7.14], [2.81, 14.54, 7.25], [3.18, 11.9, 7.88], [0.03, 12.12, 8.12], [2.43, 0.01, 8.4], [0.75, 10.62, 8.69], [0.22, 13.2, 9.35], [4.85, 14.75, 9.8], [3.17, 15.14, 9.86], [0.75, 14.94, 11.34], [2.42, 15.31, 11.41], [2.68, 11.61, 11.94], [3.17, 14.21, 12.5], [4.85, 14.44, 12.81], [2.42, 12.76, 13.05], [0.75, 12.99, 13.37], [0.25, 15.59, 13.93], [4.85, 11.89, 14.46], [3.17, 12.28, 14.53], [0.75, 12.04, 16.0], [2.42, 12.43, 16.07], [2.68, 13.94, 16.61], [3.17, 11.32, 17.17], [4.85, 11.55, 17.48], [2.42, 15.09, 17.72], [0.75, 15.32, 18.04], [0.25, 12.71, 18.6], [4.86, 14.21, 19.14], [3.19, 14.6, 19.21], [0.78, 14.32, 20.7], [2.45, 14.74, 20.76], [2.62, 11.12, 21.22], [3.21, 13.67, 21.91], [4.9, 13.8, 22.17], [2.52, 12.14, 22.5], [0.84, 12.45, 22.88], [0.39, 15.05, 23.26], [4.86, 11.27, 23.85], [3.25, 11.62, 23.9], [0.31, 3.62, 43.56], [3.59, 15.85, 43.02], [2.76, 2.75, 42.98], [0.27, 5.93, 42.38], [1.13, 7.15, 42.24], [3.62, 2.53, 41.75], [2.7, 5.07, 41.7], [1.23, 1.64, 41.01], [0.36, 6.44, 39.8], [3.71, 3.06, 39.11], [2.81, 5.56, 39.09], [0.37, 0.97, 38.56], [1.29, 2.15, 38.42], [3.7, 5.38, 37.88], [2.82, 15.71, 37.86], [1.3, 4.5, 37.16], [0.47, 1.43, 35.95], [3.81, 5.87, 35.25], [2.93, 0.54, 35.23], [0.48, 3.78, 34.7], [1.41, 4.95, 34.55], [3.81, 0.36, 34.02], [2.93, 2.86, 34.0], [1.42, 7.3, 33.3], [0.58, 4.23, 32.08], [3.92, 0.84, 31.38], [3.04, 3.34, 31.37], [0.59, 6.58, 30.83], [1.52, 15.58, 30.78], [3.96, 3.18, 30.19], [2.94, 5.62, 30.06], [1.58, 2.2, 29.58], [0.48, 7.7, 27.46], [4.36, 3.65, 27.64], [4.69, 5.61, 26.24], [0.98, 1.68, 27.06], [1.94, 2.83, 27.22], [0.61, 6.43, 25.27], [3.37, 0.86, 26.49], [2.27, 4.25, 25.08], [0.31, 11.45, 43.56], [3.59, 8.02, 43.02], [2.76, 10.57, 42.98], [0.27, 13.75, 42.38], [1.13, 14.98, 42.24], [3.62, 10.36, 41.75], [2.7, 12.9, 41.7], [1.23, 9.47, 41.01], [0.36, 14.27, 39.8], [3.71, 10.89, 39.11], [2.81, 13.39, 39.09], [0.37, 8.8, 38.56], [1.29, 9.97, 38.42], [3.7, 13.21, 37.88], [2.82, 7.88, 37.86], [1.3, 12.32, 37.16], [0.47, 9.26, 35.95], [3.81, 13.69, 35.25], [2.93, 8.36, 35.23], [0.48, 11.6, 34.7], [1.41, 12.77, 34.55], [3.81, 8.18, 34.02], [2.93, 10.68, 34.0], [1.42, 15.13, 33.3], [0.58, 12.06, 32.08], [3.92, 8.67, 31.38], [3.04, 11.17, 31.37], [0.59, 14.4, 30.83], [1.38, 7.81, 30.41], [3.89, 10.95, 30.15], [3.09, 13.5, 30.1], [1.46, 10.28, 29.43], [0.77, 14.93, 28.27], [3.31, 11.69, 26.71], [3.17, 14.14, 27.57], [0.49, 10.06, 26.27], [0.74, 11.25, 25.4], [4.13, 14.04, 26.42], [2.46, 9.01, 24.74], [1.77, 13.95, 25.25]], "largest_force_eV_per_A": 0.07}, "notes_on_the_results": {"warnings": ["The joined cell has rearranged, moving an atom of O in KO by 2.1 Å, and another search could end elsewhere."]}, "run_times": ["structure search with the learned potential PET-MAD and D3 (200 atoms): 1,083 s on 16 vCPUs (AMD EPYC).", "r²SCAN+rVV10 potentials and edges of a bulk crystal in our DFT code, 2 runs (8 to 10 atoms): 4 to 12 s each on 16 vCPUs (AMD EPYC).", "HSE06 band edges of a bulk crystal in our DFT code, 2 runs (8 to 10 atoms): 7 s each on 16 vCPUs (AMD EPYC).", "r²SCAN+rVV10 relaxation of a slab in our DFT code, 3 runs (80 to 200 atoms): 96 to 1,205 s each on 16 vCPUs (AMD EPYC, Intel Xeon).", "r²SCAN+rVV10 single point of a slab in our DFT code, 3 runs (80 to 200 atoms): 57 to 273 s each on 16 vCPUs (AMD EPYC, Intel Xeon)."]}